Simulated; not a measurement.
{"property": "segregation of a dopant, solute or vacancy to a planar fault", "host": "Al", "host_structure": "fcc", "fault": "top of the slip by 1/6[1 1 -2] on (1 1 1)", "guest": "P on a site of Al", "series": ["Guests on sites of Al at the top of the slip by 1/6[1 1 -2] on (1 1 1) in fcc Al"], "definition": "A segregation energy is that of the cell with the guest at a site, less that with it at the reference, 10.4 Å from the fault's middle. A negative one means that the fault binds the guest. The crystal has slipped by 0.62 of the vector, where its energy is highest, so a negative one lowers the barrier to slip.", "method": "r²SCAN, with plane waves and PAW, in a fixed periodic cell of 120 sites, in which the faults lie 23 Å apart and the guest 9.8 Å from its images. The learned potential PET-MAD, which knows no charge, relaxed 15 starts, with the guest or its neighbours pushed off each site. r²SCAN relaxed every atom, from each ideal site and from a form off it, keeping each start's symmetry, with each atomic plane's centre held sideways. The plane waves faded out smoothly about a cutoff of 300 eV, with Gaussian smearing of 0.2 eV, and energies are taken to zero width. It was relaxed on 4×4×2 k-points, and its energy is on 10×10×3. The DFT code's search for lower electronic states ran on each final structure, on the coarser mesh, and included magnetic ones. PBEsol and RPBE repeated the main sites as single points on r²SCAN's structures, at 300 and 300 eV. The structures were scaled by 1.005 for PBEsol and 1.018 for RPBE, which brings the pure host to that functional's own volume. There is no spin–orbit coupling, and no vibration or temperature. Neighbours are listed out to 3.45 Å, or to 1.22 times the nearest one's distance if that is more.", "known_errors": "These segregation energies haven't been checked against measurements. Wider or longer cells, or denser k-meshes, moved the energies of ten substitutional solutes in nonmagnetic elemental metals by 0.005 eV (5%) on average, and at most by 0.02. Larger cells weren't tried in compounds. A search with three times the starts and no symmetry changed one of 13 cases drawn at random, none of them an interstitial, by over 0.01 eV. That was Ni in TiN, by 0.06, which can leave its site in several directions. A metal's expansion is an estimate, corrected by the finer mesh's stress and a guessed stiffness, and can differ by 0.05 Å from its relaxed structure's.", "segregation_energy_on_the_site_nearest_the_fault's_middle_eV": {"r2SCAN": -0.183, "PBEsol": -0.147, "RPBE": -0.156}, "agreement": "The methods agree on the sign. They span 0.036, or 22% of their mean size.", "sites": [{"height_ang": -1.19, "segregation_energy_eV": {"r2SCAN": -0.183, "PBEsol": -0.147, "RPBE": -0.156}, "r2SCAN": {"without_the_guest": {"neighbours_ang": "2 Al at 2.783, 6 Al at 2.825, 3 Al at 2.832, 1 Al at 3.283"}, "neighbours_ang": "1 Al at 2.615, 1 Al at 2.622, 1 Al at 2.631, 1 Al at 2.733, 1 Al at 2.769, 1 Al at 2.790, 1 Al at 2.815, 1 Al at 2.824, 1 Al at 2.898, 1 Al at 3.006, 1 Al at 3.108", "move_off_the_site_ang": 0.28, "segregation_on_the_coarser_mesh_eV": -0.093}}, {"height_ang": -3.51, "segregation_energy_eV": {"r2SCAN": -0.035, "PBEsol": -0.026, "RPBE": -0.033}, "r2SCAN": {"without_the_guest": {"neighbours_ang": "9 Al at 2.824, 3 Al at 2.832"}, "neighbours_ang": "1 Al at 2.623, 2 Al at 2.676, 2 Al at 2.758, 2 Al at 2.825, 2 Al at 2.896, 2 Al at 2.970, 1 Al at 3.039", "move_off_the_site_ang": 0.23, "segregation_on_the_coarser_mesh_eV": 0.024}}, {"height_ang": -5.82, "segregation_energy_eV": {"r2SCAN": -0.025}, "r2SCAN": {"without_the_guest": {"neighbours_ang": "12 Al at 2.825"}, "neighbours_ang": "1 Al at 2.733, 1 Al at 2.746, 1 Al at 2.756, 1 Al at 2.792, 2 Al at 2.803, 2 Al at 2.832, 1 Al at 2.845, 1 Al at 2.873, 1 Al at 2.885, 1 Al at 2.896", "move_off_the_site_ang": 0.09, "segregation_on_the_coarser_mesh_eV": 0.005}}, {"height_ang": -8.12, "segregation_energy_eV": {"r2SCAN": -0.002}, "r2SCAN": {"without_the_guest": {"neighbours_ang": "12 Al at 2.826"}, "neighbours_ang": "2 Al at 2.750, 1 Al at 2.761, 2 Al at 2.804, 1 Al at 2.813, 1 Al at 2.820, 1 Al at 2.828, 1 Al at 2.834, 1 Al at 2.861, 1 Al at 2.873, 1 Al at 2.878", "move_off_the_site_ang": 0.08, "segregation_on_the_coarser_mesh_eV": 0.007}}, {"height_ang": -10.43, "role": "the reference", "stands_at_eV": 0.0, "r2SCAN": {"without_the_guest": {"neighbours_ang": "12 Al at 2.826"}, "neighbours_ang": "1 Al at 2.769, 2 Al at 2.784, 2 Al at 2.798, 1 Al at 2.804, 1 Al at 2.825, 2 Al at 2.833, 1 Al at 2.837, 2 Al at 2.851", "move_off_the_site_ang": 0.05}}], "change_in_the_fault's_energy_for_each_percent_of_those_sites_mJ_per_m2": {"about": "It's an estimate for dilute guests spread at random, with no segregation. One part sums the energies on the 6 atomic planes of Al nearest the fault, and is uncertain by about 0.7, from the reference alone. The other is from the fault's own stress, as each per cent changes the lattice by −0.04%, taken as alike along all axes.", "r2SCAN": -11.2, "its_parts": {"from_the_sites": -11.2, "from_the_lattice": 0.0}}, "relaxation_volume_at_the_reference_from_the_cell's_pressure_r2SCAN_ang3": -1.9, "clean_fault_r2SCAN": {"energy_mJ_per_m2": 218, "expansion_along_the_normal_ang": 0.09, "volume_for_each_site_ang3": 16.02}, "perfect_crystal_r2SCAN": {"space_group": "Fm-3m (225)", "unstrained_cell_to_which_the_indices_refer": {"a_ang": 3.995, "b_ang": 3.995, "c_ang": 3.995, "alpha": 90.0, "beta": 90.0, "gamma": 90.0}, "bulk_modulus_at_fixed_shape_and_sites_GPa": 92}, "structures_r2SCAN": {"about": "The atoms are those nearest the guest, in Å from it, with z along the fault's normal.", "cell_ang": [[8.475, -4.893, 0.0], [0.0, 9.786, 0.0], [-0.537, 1.321, 23.177]], "at_a_height_of_-1.19_ang": ["P 0.000 0.000 0.000", "Al 1.233 -0.682 -2.203", "Al 2.613 0.160 0.146", "Al 1.218 -2.330 0.116", "Al 0.669 -0.963 2.469", "Al -1.608 -2.250 0.138", "Al -1.607 -0.669 -2.180", "Al -0.198 1.783 -2.170", "Al 1.156 2.573 0.150", "Al -0.717 1.432 2.415", "Al -2.998 0.167 0.144", "Al -1.643 2.635 0.114", "Al -2.176 -1.000 2.539", "Al 2.111 1.478 2.535", "Al -0.196 -3.114 -2.189", "Al 2.619 1.773 -2.172", "Al -3.009 1.771 -2.170", "Al -0.724 -3.411 2.508", "Al 3.504 -0.979 2.517", "Al -3.548 1.470 2.505", "Al 4.015 -2.284 0.135", "Al 2.639 -3.121 -2.180", "Al 4.043 -0.669 -2.171", "Al 0.682 3.921 2.515", "Al -0.212 -4.723 0.132", "Al -0.194 -1.481 -4.489", "Al 2.096 -3.419 2.514", "Al 1.214 0.961 -4.487", "Al -3.028 -3.112 -2.169", "Al -1.602 0.961 -4.485"], "at_the_reference": ["P 0.000 0.000 0.000", "Al 1.376 0.809 2.262", "Al 2.783 -0.005 -0.034", "Al -0.033 -1.630 2.259", "Al 1.372 2.438 -0.034", "Al -1.442 0.808 2.257", "Al 1.373 -2.445 -0.032", "Al 1.375 -0.814 -2.329", "Al -1.444 2.435 -0.033", "Al -0.032 1.620 -2.325", "Al -1.445 -2.442 -0.032", "Al -2.850 -0.005 -0.032", "Al -1.439 -0.815 -2.324", "Al 2.781 -1.629 2.263", "Al -0.033 3.247 2.263", "Al 2.779 1.620 -2.331", "Al -2.845 -1.628 2.261", "Al -0.033 -3.251 -2.330", "Al -2.844 1.620 -2.328", "Al 1.375 -0.817 4.575", "Al -0.033 1.623 4.575", "Al 2.796 3.259 2.264", "Al 4.200 2.441 -0.033", "Al 4.201 -2.450 -0.033", "Al -1.442 -0.817 4.574", "Al 1.378 -4.085 2.265", "Al 4.208 -0.823 -2.333", "Al -0.036 4.889 -0.033", "Al 2.796 -3.267 -2.333", "Al -2.862 3.260 2.264"]}, "run_times": ["r²SCAN relaxation of the perfect crystal, in the DFT code (1 atoms): 9 s on 8 vCPUs (AMD EPYC).", "r²SCAN single points of the perfect crystal, in the DFT code (10 atoms): 59 s on 8 vCPUs (AMD EPYC).", "r²SCAN relaxations and single points along a slip, in the DFT code, 2 runs (10 atoms): 62 to 598 s each on 16 vCPUs (AMD EPYC).", "a search of a guest's sites and forms on the learned potential PET-MAD (120 atoms): 52 s on 16 vCPUs (Intel Xeon).", "r²SCAN runs of the wide cell without a guest, in the DFT code, 2 runs (120 atoms): 124 to 200 s each on 16 vCPUs (AMD EPYC, Intel Xeon).", "r²SCAN relaxation and single point of a guest at one site, in the DFT code, 10 runs (120 atoms): 334 to 1,668 s each on 16 vCPUs (AMD EPYC, Intel Xeon, Intel Xeon 6975P-C).", "PBEsol search for the perfect crystal's volume, in the DFT code (1 atoms): 4 s on 8 vCPUs (AMD EPYC).", "PBEsol single points on r²SCAN's structures, in the DFT code, 3 runs (120 atoms): 315 to 617 s each on 16 vCPUs (Intel Xeon).", "RPBE search for the perfect crystal's volume, in the DFT code (1 atoms): 5 s on 8 vCPUs (AMD EPYC).", "RPBE single points on r²SCAN's structures, in the DFT code, 3 runs (120 atoms): 291 to 788 s each on 16 vCPUs (AMD EPYC, Intel Xeon)."]}